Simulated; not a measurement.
{"formula": "CuMn4InSe8", "space_group": "F-43m", "property": "orbital make-up of the electronic states", "method": {"name": "r²SCAN, with Löwdin's projections of the states", "program": "our DFT code", "known_error": "In our tests on 61 crystals, our DFT code and VASP agreed within 0.05 eV on a centre and 1 point on a share nine times in ten, but another choice of orbitals often changes a share by 10 to 60% of itself, and typically moves a centre by 0.1 eV, or by 0.3 for an early metal's d and 0.7 for a metal's p."}, "notes": ["Our DFT code projects the states on free atoms' orbitals, made orthogonal by Löwdin's method, and our own script averages over energy, so counts and shares are approximate.", "A shell's centre is the mean energy of the middle 80% of its filled states, over all its element's atoms, and its marks are the means around their 10% and 90% points. Its count includes its share of the bonds, so a formally empty shell has one too.", "Energies are from the Fermi level, and states are counted down to −12 eV, or −17 for In 5s, In 5p and Se 4p. A shell may have gaps between its marks, so its centre is a mean and needn't be a level. Weight in a distant band can pull a mark far out, and the centre too.", "Densities of states are of both spins, and are converged to about 5%, except beside narrow peaks and in dips. Those at the Fermi level are averaged over about 0.1 eV, so beside a steep edge they take in its tail.", "The rest of the states lies in shells that aren't named, such as most elements' outer s, or in no orbital, as between the atoms. Most metals' empty p shells aren't projected on, so their neighbours' counts and shares take in part of that weight.", "These states are calculated without spin–orbit coupling, which would split In 5p and Se 4p.", "The remaining notes are on the crystal's structure and ground state.", "Without a U, r²SCAN can turn an insulating sulfide or selenide with moments into a metal, as r²SCAN did GaV₄S₈ in our tests, though most such metals had no gap in HSE06 either.", "r²SCAN can give a metal moments that are too large, or that the real one lacks, and can choose the wrong order."], "caution": "The crystal's structure or ground state is in some doubt; see the notes after the results.", "structure": {"cell": {"a": 10.756}, "sites": [["Cu", "4a", 0, 0, 0], ["In", "4c", 0.25, 0.25, 0.25], ["Mn", "16e", 0.6301, 0.6301, 0.6301], ["Se", "16e", 0.3881, 0.3881, 0.3881], ["Se", "16e", 0.8698, 0.8698, 0.8698]], "relaxed_in": "r²SCAN", "starting_structure": "a guess, made by putting other elements into a known structure and scaling its cell"}, "values": {"filled_shells": {"Cu 3d": {"electrons_per_atom": 9.7, "centre_eV": -2.36, "lower_mark_eV": -3.8, "upper_mark_eV": -1.3}, "In 5s": {"electrons_per_atom": 1.0, "centre_eV": -7.01, "lower_mark_eV": -13.7, "upper_mark_eV": -3.3}, "In 5p": {"electrons_per_atom": 1.6, "centre_eV": null, "lower_mark_eV": null, "upper_mark_eV": -1.6}, "Mn 3d": {"electrons_per_atom": 5.3, "centre_eV": -3.54, "lower_mark_eV": -4.7, "upper_mark_eV": -1.7}, "Se 4p": {"electrons_per_atom": 4.7, "centre_eV": -3.26, "lower_mark_eV": -5.4, "upper_mark_eV": -1.1}}, "states_at_the_fermi_level_per_eV_per_atom": 0.38, "mean_states_per_eV_per_atom_in_ranges_from_the_fermi_level": {"−1.5 to 0 eV": 0.43, "−0.3 to 0 eV": 0.31, "0 to 0.3 eV": 0.44, "0 to 1.5 eV": 0.31}, "shares_at_the_fermi_level_percent": {"Se 4p": 66, "Mn 3d": 23, "Cu 3d": 6, "In 5p": 1, "the rest": 4}, "states_at_the_fermi_level_per_eV_per_atom_of_its_element": {"Cu 3d": 0.3, "In 5s": 0.014, "In 5p": 0.039, "Mn 3d": 0.31, "Se 4p": 0.44}}, "ground_state": {"method": "r²SCAN", "program": "our DFT code", "energy_above_hull_meV_per_atom": 21, "magnetic_order": "ferromagnetic"}, "notes_on_the_results": {"notes": ["Part of In 5p lies far down, among the s bands, which pull its lower mark down to −13.6 eV, and can pull its centre too, which comes out at −6.34 eV, so neither is given as a value.", "Within 1.5 eV of the Fermi level the density of states, per eV and atom and averaged over about 0.1 eV, is highest (0.78) at the lower end of that range. Within 1.5 eV of the Fermi level it is lowest (0.059) at +0.90 eV.", "The remaining notes are on the crystal's structure and ground state.", "The Mn ions lie on a symmetry axis and, by a rough count from the net moment, may have their d level partly filled, and no run started from a Jahn–Teller distortion that alternates from ion to ion. So r²SCAN could have missed a gap that needs such a distortion, or an order of the orbitals or charges."]}, "run_times": {"this_property": ["Our DFT code, r²SCAN single point with density of states (14 atoms, 6×6×6 k-mesh, 11×11×11 k-mesh for the density of states, spin-polarised): 2.0 min on 16 vCPUs (Intel Xeon)."]}}